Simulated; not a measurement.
{"formula": "BaTa5O8", "space_group": "P4/m", "property": "orbital make-up of the electronic states", "method": {"name": "r²SCAN, with Löwdin's projections of the states", "program": "our DFT code", "known_error": "In our tests on 61 crystals, our DFT code and VASP agreed within 0.05 eV on a centre and 1 point on a share nine times in ten, but another choice of orbitals often changes a share by 10 to 60% of itself, and typically moves a centre by 0.1 eV, or by 0.3 for an early metal's d and 0.7 for a metal's p."}, "notes": ["Our DFT code projects the states on free atoms' orbitals, made orthogonal by Löwdin's method, and our own script averages over energy, so counts and shares are approximate.", "A shell's centre is the mean energy of the middle 80% of its filled states, over all its element's atoms, and its marks are the means around their 10% and 90% points. Its count includes its share of the bonds, so a formally empty shell has one too.", "What a shell has below the lowest energy that is counted, as in the 2s bands of N, O and F, is left out, so its count can be short.", "Energies are from the Fermi level, and states are counted down to −12 eV, or −17 for Ba 5p. A shell may have gaps between its marks, so its centre is a mean and needn't be a level. Weight in a distant band can pull a mark far out, and the centre too.", "Densities of states are of both spins, and are converged to about 5%, except beside narrow peaks and in dips. Those at the Fermi level are averaged over about 0.1 eV, so beside a steep edge they take in its tail.", "The rest of the states lies in shells that aren't named, such as most elements' outer s, or in no orbital, as between the atoms. Most metals' empty p shells aren't projected on, so their neighbours' counts and shares take in part of that weight.", "The empty d shell of Ba is projected on for the shares, and not for the counts.", "The d shell of Ba is wide enough to take in part of the neighbours' states, so its weight at the Fermi level can be too high.", "These states are calculated without spin–orbit coupling, which would split Ba 5p and Ta 5d."], "structure": {"cell": {"a": 6.615, "c": 4.105}, "sites": [["Ba", "1a", 0, 0, 0], ["Ta", "1c", 0.5, 0.5, 0], ["Ta", "4k", 0.2149, 0.4, 0.5], ["O", "4j", 0.2026, 0.3848, 0], ["O", "4k", 0.0966, 0.6962, 0.5]], "relaxed_in": "r²SCAN", "starting_structure": "a guess, made by putting other elements into another crystal's structure, and relaxing or resizing it with learned potentials"}, "values": {"filled_shells": {"Ba 5p": {"electrons_per_atom": 5.9, "centre_eV": -13.93, "lower_mark_eV": -14.1, "upper_mark_eV": -12.7}, "Ta 5d": {"electrons_per_atom": 3.2, "centre_eV": -4.14, "lower_mark_eV": -7.8, "upper_mark_eV": -0.9}, "O 2p": {"electrons_per_atom": 4.9, "centre_eV": -6.05, "lower_mark_eV": -7.9, "upper_mark_eV": -4.2}}, "states_at_the_fermi_level_per_eV_per_atom": 0.13, "mean_states_per_eV_per_atom_in_ranges_from_the_fermi_level": {"−1.5 to 0 eV": 0.22, "−0.3 to 0 eV": 0.11, "0 to 0.3 eV": 0.19, "0 to 1.5 eV": 0.22}, "shares_at_the_fermi_level_percent": {"Ta 5d": 76, "O 2p": 15, "Ba 5d": 1, "the rest": 8}, "states_at_the_fermi_level_per_eV_per_atom_of_its_element": {"Ba 5d": 0.025, "Ta 5d": 0.27, "O 2p": 0.033}}, "ground_state": {"method": "r²SCAN", "program": "our DFT code", "energy_above_hull_meV_per_atom": 5, "magnetic_order": "none"}, "notes_on_the_results": {"notes": ["Within 1.5 eV of the Fermi level the density of states, per eV and atom and averaged over about 0.1 eV, is highest (0.39) at −1.05 eV. It stays above half of that from −2.43 to −0.83 eV, which reaches beyond those 1.5 eV. Within 1.5 eV of the Fermi level it is lowest (0.098) at −0.25 eV."]}, "run_times": {"this_property": ["Our DFT code, r²SCAN single point with density of states, 2 runs (14 atoms, 324 k-points, 1,600-point k-mesh for the density of states): 23 to 27 s each on 16 vCPUs (AMD EPYC).", "Of these, the runs added for the analysis of the shells (methods run: r²SCAN) used 6.1 vCPU-minutes.", "Of these, the runs added for the analysis of the Fermi level (methods run: r²SCAN) used 7.2 vCPU-minutes.", "A calculation may also rest on runs that weren't added for it."]}}